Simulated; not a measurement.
{"formula": "Ca2GaTaO6", "space_group": "P2_1/c", "property": "infrared spectrum", "method": {"name": "r²SCAN, from the harmonic vibrations at Γ and the Born charges", "program": "dft", "known_error": "In our tests of r²SCAN on 200 measured infrared and Raman lines of 41 crystals, half of the frequencies were within 1.6% and nine in ten within 7%, soft ones worst, but no intensity was compared with a measurement."}, "notes": ["By symmetry, the optical modes are 12Ag + 12Bg, seen in Raman spectra alone; and 17Au + 16Bu, seen in infrared spectra alone.", "Only a few kinds of bond are examined in naming a mode's motion, so it may also stretch others.", "The lines are at their harmonic, transverse frequencies. Stability away from Γ wasn't calculated. Intensities are areas, averaged over directions and for a mole of the formula as it's written. A relative one has the largest as 100, and is null where symmetry forbids the line. Brackets give the direction of the field that is absorbed. Only the main shares of the kinetic energy are given.", "The values leave out spin–orbit coupling.", "The remaining notes are on the crystal's structure and ground state.", "In a wide-gap oxide of Ti, V, Nb, Ta, Mo or W, the gap in r²SCAN is typically 0 to 15% below the measured edge of absorption, by our tests."], "caution": "Some of these results are doubtful; see the notes after them.", "values": {"infrared_active_lines": 33, "strongest_line_cm-1": 229, "its_intensity_km_per_mol": 1300, "total_intensity_km_per_mol": 10377, "highest_polar_longitudinal_frequency_cm-1": 756, "lines": [{"frequency_cm-1": 98, "symmetry": "Au (∥ b)", "relative_intensity": 0, "raman_active": false, "kinetic_energy": "Ta 65%"}, {"frequency_cm-1": 107, "symmetry": "Bu (⊥ b)", "relative_intensity": 1, "raman_active": false, "kinetic_energy": "Ta 71%"}, {"frequency_cm-1": 142, "symmetry": "Au (∥ b)", "relative_intensity": 0, "raman_active": false, "kinetic_energy": "Ta 70%, Ga 24%"}, {"frequency_cm-1": 149, "symmetry": "Au (∥ b)", "relative_intensity": 4, "raman_active": false, "kinetic_energy": "Ca 61%, Ga 19%"}, {"frequency_cm-1": 154, "symmetry": "Bu (⊥ b)", "relative_intensity": 8, "raman_active": false, "kinetic_energy": "Ga 42%, Ca 41%, O 16%"}, {"frequency_cm-1": 155, "symmetry": "Ag", "relative_intensity": null, "raman_active": true, "kinetic_energy": "O 80%, Ca 20%"}, {"frequency_cm-1": 171, "symmetry": "Au (∥ b)", "relative_intensity": 4, "raman_active": false, "kinetic_energy": "Ca 62%, Ga 28%"}, {"frequency_cm-1": 171, "symmetry": "Ag", "relative_intensity": null, "raman_active": true, "kinetic_energy": "Ca 92%"}, {"frequency_cm-1": 176, "symmetry": "Bu (⊥ b)", "relative_intensity": 33, "raman_active": false, "kinetic_energy": "Ca 60%, O 25%"}, {"frequency_cm-1": 187, "symmetry": "Bg", "relative_intensity": null, "raman_active": true, "kinetic_energy": "Ca 92%"}, {"frequency_cm-1": 199, "symmetry": "Ag", "relative_intensity": null, "raman_active": true, "kinetic_energy": "Ca 90%"}, {"frequency_cm-1": 200, "symmetry": "Bg", "relative_intensity": null, "raman_active": true, "kinetic_energy": "O 98%"}, {"frequency_cm-1": 201, "symmetry": "Bg", "relative_intensity": null, "raman_active": true, "kinetic_energy": "O 96%"}, {"frequency_cm-1": 204, "symmetry": "Bu (⊥ b)", "relative_intensity": 6, "raman_active": false, "kinetic_energy": "Ca 62%"}, {"frequency_cm-1": 213, "symmetry": "Au (∥ b)", "relative_intensity": 21, "raman_active": false, "kinetic_energy": "Ca 53%, Ga 21%, O 16%"}, {"frequency_cm-1": 215, "symmetry": "Au (∥ b)", "relative_intensity": 13, "raman_active": false, "kinetic_energy": "Ga 46%, Ca 23%, O 17%"}, {"frequency_cm-1": 224, "symmetry": "Bg", "relative_intensity": null, "raman_active": true, "kinetic_energy": "Ca 92%"}, {"frequency_cm-1": 229, "symmetry": "Bu (⊥ b)", "relative_intensity": 100, "raman_active": false, "kinetic_energy": "O 45%, Ga 36%, Ta 18%"}, {"frequency_cm-1": 237, "symmetry": "Bu (⊥ b)", "relative_intensity": 90, "raman_active": false, "kinetic_energy": "Ga 43%, O 42%"}, {"frequency_cm-1": 238, "symmetry": "Au (∥ b)", "relative_intensity": 4, "raman_active": false, "kinetic_energy": "O 72%, Ga 19%"}, {"frequency_cm-1": 247, "symmetry": "Bg", "relative_intensity": null, "raman_active": true, "kinetic_energy": "Ca 86%"}, {"frequency_cm-1": 256, "symmetry": "Ag", "relative_intensity": null, "raman_active": true, "kinetic_energy": "Ca 79%, O 21%"}, {"frequency_cm-1": 256, "symmetry": "Au (∥ b)", "relative_intensity": 89, "raman_active": false, "kinetic_energy": "Ga 51%, O 42%"}, {"frequency_cm-1": 262, "symmetry": "Bu (⊥ b)", "relative_intensity": 6, "raman_active": false, "kinetic_energy": "Ga 42%, O 25%, Ca 21%"}, {"frequency_cm-1": 275, "symmetry": "Au (∥ b)", "relative_intensity": 15, "raman_active": false, "kinetic_energy": "O 63%, Ta 20%"}, {"frequency_cm-1": 281, "symmetry": "Bu (⊥ b)", "relative_intensity": 9, "raman_active": false, "kinetic_energy": "O 31%, Ta 26%, Ga 26%"}, {"frequency_cm-1": 288, "symmetry": "Ag", "relative_intensity": null, "raman_active": true, "kinetic_energy": "O 95%"}, {"frequency_cm-1": 294, "symmetry": "Au (∥ b)", "relative_intensity": 41, "raman_active": false, "kinetic_energy": "O 74%, Ta 15%"}, {"frequency_cm-1": 295, "symmetry": "Bu (⊥ b)", "relative_intensity": 5, "raman_active": false, "kinetic_energy": "O 57%, Ta 16%, Ca 16%"}, {"frequency_cm-1": 314, "symmetry": "Au (∥ b)", "relative_intensity": 2, "raman_active": false, "kinetic_energy": "Ca 39%, O 28%, Ga 19%"}, {"frequency_cm-1": 324, "symmetry": "Bu (⊥ b)", "relative_intensity": 62, "raman_active": false, "kinetic_energy": "O 64%, Ga 20%"}, {"frequency_cm-1": 331, "symmetry": "Ag", "relative_intensity": null, "raman_active": true, "kinetic_energy": "O 90%"}, {"frequency_cm-1": 334, "symmetry": "Au (∥ b)", "relative_intensity": 0, "raman_active": false, "kinetic_energy": "O 77%"}, {"frequency_cm-1": 339, "symmetry": "Bg", "relative_intensity": null, "raman_active": true, "kinetic_energy": "O 86%"}, {"frequency_cm-1": 345, "symmetry": "Bu (⊥ b)", "relative_intensity": 54, "raman_active": false, "kinetic_energy": "O 70%"}, {"frequency_cm-1": 358, "symmetry": "Ag", "relative_intensity": null, "raman_active": true, "kinetic_energy": "O 97%"}, {"frequency_cm-1": 364, "symmetry": "Bu (⊥ b)", "relative_intensity": 26, "raman_active": false, "kinetic_energy": "O 82%"}, {"frequency_cm-1": 386, "symmetry": "Bg", "relative_intensity": null, "raman_active": true, "kinetic_energy": "O 95%"}, {"frequency_cm-1": 418, "symmetry": "Au (∥ b)", "relative_intensity": 4, "raman_active": false, "kinetic_energy": "O 79%"}, {"frequency_cm-1": 422, "symmetry": "Bu (⊥ b)", "relative_intensity": 1, "raman_active": false, "kinetic_energy": "O 82%"}, {"frequency_cm-1": 457, "symmetry": "Bg", "relative_intensity": null, "raman_active": true, "kinetic_energy": "O 99%"}, {"frequency_cm-1": 461, "symmetry": "Ag", "relative_intensity": null, "raman_active": true, "kinetic_energy": "O 100%"}, {"frequency_cm-1": 467, "symmetry": "Ag", "relative_intensity": null, "raman_active": true, "kinetic_energy": "O 100%"}, {"frequency_cm-1": 472, "symmetry": "Au (∥ b)", "relative_intensity": 4, "raman_active": false, "kinetic_energy": "O 86%"}, {"frequency_cm-1": 492, "symmetry": "Bg", "relative_intensity": null, "raman_active": true, "kinetic_energy": "O 100%"}, {"frequency_cm-1": 558, "symmetry": "Bg", "relative_intensity": null, "raman_active": true, "kinetic_energy": "O 100%", "motion": "stretches Ta–O and Ga–O"}, {"frequency_cm-1": 559, "symmetry": "Ag", "relative_intensity": null, "raman_active": true, "kinetic_energy": "O 100%", "motion": "stretches Ta–O and Ga–O"}, {"frequency_cm-1": 565, "symmetry": "Ag", "relative_intensity": null, "raman_active": true, "kinetic_energy": "O 100%", "motion": "stretches Ta–O and Ga–O"}, {"frequency_cm-1": 577, "symmetry": "Bu (⊥ b)", "relative_intensity": 0, "raman_active": false, "kinetic_energy": "O 97%", "motion": "stretches Ta–O and Ga–O"}, {"frequency_cm-1": 590, "symmetry": "Au (∥ b)", "relative_intensity": 65, "raman_active": false, "kinetic_energy": "O 98%", "motion": "stretches Ta–O and Ga–O"}, {"frequency_cm-1": 596, "symmetry": "Au (∥ b)", "relative_intensity": 2, "raman_active": false, "kinetic_energy": "O 94%", "motion": "stretches Ta–O"}, {"frequency_cm-1": 597, "symmetry": "Au (∥ b)", "relative_intensity": 0, "raman_active": false, "kinetic_energy": "O 97%", "motion": "stretches Ta–O and Ga–O"}, {"frequency_cm-1": 604, "symmetry": "Bu (⊥ b)", "relative_intensity": 68, "raman_active": false, "kinetic_energy": "O 98%", "motion": "stretches Ta–O and Ga–O"}, {"frequency_cm-1": 610, "symmetry": "Bu (⊥ b)", "relative_intensity": 59, "raman_active": false, "kinetic_energy": "O 98%", "motion": "stretches Ta–O and Ga–O"}, {"frequency_cm-1": 755, "symmetry": "Bg", "relative_intensity": null, "raman_active": true, "kinetic_energy": "O 98%", "motion": "stretches Ta–O and Ga–O"}, {"frequency_cm-1": 800, "symmetry": "Bg", "relative_intensity": null, "raman_active": true, "kinetic_energy": "O 100%", "motion": "stretches Ta–O and Ga–O"}, {"frequency_cm-1": 827, "symmetry": "Ag", "relative_intensity": null, "raman_active": true, "kinetic_energy": "O 100%", "motion": "stretches Ta–O and Ga–O"}]}, "structure": {"cell": {"a": 5.404, "b": 5.514, "c": 9.388, "beta": 124.96}, "sites": [["Ca", "4e", 0.2383, 0.045, 0.7486], ["Ga", "2a", 0, 0, 0], ["Ta", "2d", 0.5, 0, 0.5], ["O", "4e", 0.1639, 0.2073, 0.4573], ["O", "4e", 0.2494, 0.7086, 0.4555], ["O", "4e", 0.3332, 0.023, 0.2498]], "relaxed_in": "r²SCAN", "starting_structure": "a guess, made by putting other elements into a known structure and scaling its cell"}, "ground_state": {"method": "r²SCAN", "program": "dft", "energy_above_hull_meV_per_atom": 0, "magnetic_order": "none"}, "notes_on_the_results": {"notes": ["The second strongest line, at 237 cm⁻¹, is 90% as strong as the strongest, so a small error could make them change places.", "The Born charges, as means over directions and each element's atoms, are 2.44 for Ca, 4.01 for Ga, 6.36 for Ta and −2.54 for O. A line's dipole needn't follow from the mean Born charges, since their principal values run from −4.00 to −1.74 for O."]}, "run_times": {"this_property": ["r²SCAN DFPT Γ-point phonons, permittivity and Born charges with their ground state (20 atoms, 36 k-points, further k-points of its own for the field's response): 34 s on 16 vCPUs (AMD EPYC)."]}}